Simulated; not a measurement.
{"formula": "Ba3Ni3Ga8", "space_group": "Immm", "property": "plasma frequency and Fermi velocity", "method": {"name": "r²SCAN", "program": "The DFT code and BoltzTraP2 26.3.1", "known_error": "In our tests on 28 metals, its plasma frequencies missed the measured ones by 13% in the median and were mostly too high, most of all in the magnets Fe and FeSn, at 1.7 and 2.6 times the measured."}, "notes": ["BoltzTraP2 interpolated the bands from 901 irreducible k-points. The sums over the Fermi surface are at 300 K, without spin–orbit coupling. The plasma frequency is Drude's, unscreened. All electrons are taken to have one mean free path λ, which isn't calculated. Correlations that make electrons heavier are left out."], "caution": "The crystal's structure or ground state is in some doubt; see the notes after the results.", "structure": {"cell": {"a": 4.286, "b": 11.422, "c": 12.202}, "sites": [["Ba", "2a", 0, 0, 0], ["Ba", "4i", 0, 0, 0.3099], ["Ni", "2d", 0.5, 0, 0.5], ["Ni", "4h", 0, 0.2315, 0.5], ["Ga", "8l", 0, 0.302, 0.1048], ["Ga", "8l", 0, 0.3193, 0.3246]], "relaxed_in": "r²SCAN", "starting_structure": "a guess, made by putting other elements into a known structure and scaling its cell"}, "values": {"plasma_frequency_eV": 3.04, "rms_fermi_velocity_1e5_m_per_s": 4.61, "resistivity_times_mean_free_path_1e-16_ohm_m2": 26.5, "lowest_plasma_frequency_eV": 2.72, "highest_plasma_frequency_eV": 3.43, "resistivity_times_mean_free_path_along_best_axis_1e-16_ohm_m2": 20.8, "resistivity_times_mean_free_path_along_worst_axis_1e-16_ohm_m2": 32.7}, "ground_state": {"method": "r²SCAN", "program": "dft", "energy_above_hull_meV_per_atom": 140, "magnetic_order": "none"}, "notes_on_the_results": {"notes": ["The plasma frequency is 3.43 eV along a, 2.94 along c and 2.72 along b, with a root mean square of 3.04. On their own k-mesh, these sums have 0.36 states per eV and atom at the Fermi level.", "The resistivity times λ is 20.8 × 10⁻¹⁶ Ω m² along a, 28.9 along c and 32.7 along b, with a harmonic mean of 26.5.", "The remaining notes are on the crystal's structure and ground state.", "The crystal's relaxation moved far from the starting structure."]}, "run_times": {"this_property": ["r²SCAN single point with band energies, 7 runs (14 atoms, 160 k-points): from 15 s (bands at 320 k-points) to 48 s (bands at 901 k-points) on 16 vCPUs, summing to 4.2 min.", "BoltzTraP2, band interpolation and Boltzmann transport, 4 runs (14 atoms, 6 bands): from 3 s (60 irreducible k-points) to 5 s (901 irreducible k-points) on 4 vCPUs (AMD EPYC), summing to 14 s.", "Together these used 67 vCPU-minutes."]}}